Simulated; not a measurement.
{"formula": "Sr2YPd9", "space_group": "R-3m", "property": "Bader charges", "method": {"name": "r²SCAN, with Bader's analysis of the density", "program": "our DFT code", "known_error": "In our tests on over 100 crystals, our DFT code's and VASP's mean charges of an element differed by 0.01 e in the median, and by about 0.3 e at most, in perchlorates, where our DFT code's match a calculation with all the electrons."}, "notes": ["Sites are numbered by element in the order of the structure's list, and are given only where an element's atoms differ by 0.05 e or more.", "A Bader charge is not an oxidation state: in a salt it's usually smaller, and in an alloy it also counts how the atoms share the space.", "Our own script averages the atoms' charges, and gives any maximum of the density on a bond between two like atoms of a non-metal or metalloid to those atoms.", "Electrons between the atoms, as in an electride, count as an atom's unless the density has a maximum there."], "structure": {"cell": {"a": 5.36, "c": 27.333}, "sites": [["Sr", "6c", 0, 0, 0.1402], ["Y", "3a", 0, 0, 0], ["Pd", "3b", 0, 0, 0.5], ["Pd", "6c", 0, 0, 0.3328], ["Pd", "18h", 0.1668, 0.8332, 0.4153]], "relaxed_in": "r²SCAN", "starting_structure": "a guess, made by putting other elements into a known structure and scaling its cell"}, "values": {"mean_charges_e": {"Sr": 1.33, "Y": 1.89, "Pd": -0.5}, "charges_of_unlike_sites_e": {"Pd1": -0.65, "Pd2": -0.46, "Pd3": -0.5}, "mean_basin_volumes_Å3": {"Sr": 17.3, "Y": 16.4, "Pd": 19.5}}, "ground_state": {"method": "r²SCAN", "program": "our DFT code", "energy_above_hull_meV_per_atom": 71, "magnetic_order": "none"}, "run_times": {"this_property": ["Our DFT code, r²SCAN single point with Bader charges (12 atoms, 500 k-points): 61 s on 4 vCPUs (Intel Xeon)."]}}